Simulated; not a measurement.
{"material": "P4₂/mnm CoF₂(110) on Pnma Ca₃SiO(001)", "family": "junctions of semiconductors and insulators", "design": {"substrate": "Ca3SiO", "film": "CoF2", "fit": 1}, "method": "One abrupt interface between two stoichiometric slabs in vacuum, at 0 K, with the film strained to the substrate. Indices are on the axes of each space group's standard setting. Each crystal was relaxed beforehand in r²SCAN+rVV10 in VASP. The learned potential PET-MAD ranked its faces and endings, and with D3 chose the arrangement, and but for magnetic metals and some other magnets set the film's thinning and inner displacements and each slab's far face, which DFT holds as they are. r²SCAN+rVV10 in our DFT code (PAW, 480 eV, dipole correction) relaxed up to 6 Å on each side of the interface, and the same atoms of each slab alone, for up to three pairs of endings. The values are those of the pair with the highest work of separation less the cost of its two cuts, which is the potential's less what the bare slabs gain in DFT. Band edges are those of the unstrained bulk crystals in HSE06, plus any spin–orbit shift from r²SCAN in VASP, lined up by the atoms' potentials in each slab's middle, and followed to the interface along any field there.", "check_against_measurements": {"summary": "The valence offsets were compared with published measurements on 103 pairs, whatever face was measured, and the conduction offsets on 40, many of them derived from measured gaps. They were 0.91 and 0.93 eV off (root mean square). Half of the valence offsets were within 0.38 eV, but 19 missed by over 1 eV, and the worst by 3.9 eV. Sorted afterwards, those with a face that is said to be made neutral by a partly filled plane, or with a warning of a field, did no better than predicting no change, and those with a gap of over 6 eV were about 1.2 eV off. The work and the dipole are unchecked. About a fifth of the library was added after this comparison: most of its magnets, ordered alloys and semimetals, every crystal of over 24 atoms, and those with Pr, Nd or a noble gas.", "properties": {"valence offset": {"bar": "missed, with a mean error in a change of 0.92 eV, against a bar of 0.35 and 1.76 for predicting no change", "least_change_taken_as_resolved": "0.95 eV"}, "conduction offset": {"bar": "missed, with a mean error in a change of 0.70 eV, against a bar of 0.35 and 1.42 for predicting no change", "least_change_taken_as_resolved": "0.95 eV"}}}, "warnings": ["HSE06 can miss a magnet's gap by over 1 eV. It makes those of iron(III)'s and chromium(III)'s oxides too wide, and those of manganese(II)'s compounds too narrow.", "Nothing tests how far the two crystals would react in time, or whether this interface could be grown. Other faces, endings or oxygen contents can give very different values."], "caution": "Some of these results are doubtful; see the notes after them.", "substrate": {"formula": "Ca3SiO", "space_group": "Pnma", "lattice_lengths_A": [6.632, 9.374, 6.652], "face": "(001)", "cells_in_the_ending": 1, "outer_planes_before_relaxing": "Ca₂, CaSi₂O₂ at 1.7 Å, Ca at 1.9 Å (the cut goes through a plane of Ca₄, and leaves it partly filled, with Ca₂)", "on_the_relaxed_bare_face": "each element's outermost atom lies at a depth of 0.0 Å for Ca, 1.2 Å for O and 1.4 Å for Si", "hse06_gap_eV": 0.55, "r2scan_rvv10_gap_without_spin_orbit_coupling_eV": 0.27, "spin_orbit_coupling_included": false, "bare_ionisation_energy_eV": 1.96, "bare_electron_affinity_eV": 1.41}, "film": {"formula": "CoF2", "space_group": "P4_2/mnm", "lattice_lengths_A": [4.632, 4.632, 3.179], "face": "(110)", "cells_in_the_ending": 1, "outer_planes_before_relaxing": "F, Co₂F₂ at 1.3 Å, F at 2.6 Å", "on_the_relaxed_bare_face": "each element's outermost atom lies at a depth of 0.0 Å for F and 1.2 Å for Co", "space_group_note": "The group is that without the spins. The cell was relaxed in a magnetic order of lower symmetry.", "note": "The lattice lengths are the unstrained crystal's, and the bare levels the strained film's.", "hse06_gap_eV": 4.97, "r2scan_rvv10_gap_without_spin_orbit_coupling_eV": 1.71, "spin_orbit_coupling_included": false, "bare_ionisation_energy_eV": 8.03, "bare_electron_affinity_eV": 3.06}, "fit": "3 cells of CoF₂(110) on 1 of Ca₃SiO(001), with [1-10] along [100], in 62.2 Å² and 178 atoms; the film is strained by +1.2% and −1.7% in the plane and +0.8% along its normal", "values": {"valence_offset_eV": -3.14, "conduction_offset_eV": 1.27, "work_of_separation_J_per_m2": 1.65, "shortest_distance_across_A": 2.22, "interface_dipole_eV": 2.93, "alignment": "straddling (type I), with the lower conduction edge in Ca₃SiO and the higher valence edge in Ca₃SiO"}, "standard_errors": {"work_of_separation_J_per_m2": 0.02, "valence_offset_eV": 0.2, "conduction_offset_eV": 0.2, "interface_dipole_eV": 0.2, "shortest_distance_across_A": 0.02}, "definitions": {"valence_offset_eV": "The film's valence edge less the substrate's.", "conduction_offset_eV": "The film's conduction edge less the substrate's.", "work_of_separation_J_per_m2": "The energy to part the interface into two relaxed slabs, with the film still strained.", "shortest_distance_across_A": "The shortest distance between an atom of the substrate and one of the film.", "interface_dipole_eV": "How far joining raises the film's levels against the substrate's, from where a common vacuum level puts them.", "standard_errors": "Rough allowances for tied endings, a field in a slab, charge in r²SCAN's bands or a semimetal's gap on the k-mesh. They aren't statistical, and leave out the method's own error."}, "search": ["the learned potential PET-MAD, with D3's dispersion, relaxed 30 placings of 3 pairs of endings, and has a work of separation of 1.88 J/m² for this one", "Ca₃SiO ends, before relaxing and in one cell of its face, in Ca₂, CaSi₂O₂ at 1.7 Å, Ca at 1.9 Å (the cut goes through a plane of Ca₄, and leaves it partly filled, with Ca₂)", "CoF₂ ends, before relaxing and in one cell of its face, in F, Co₂F₂ at 1.3 Å, F at 2.6 Å", "the potential has no spin, and was given Zn in place of Co"], "other_endings": ["in the same DFT with Ca₃SiO ending in Ca₂, CaSi₂O₂ at 1.6 Å, Ca at 1.8 Å (the cut goes through a plane of Ca₄, and leaves it partly filled, with Ca₂), which ranks 0.01 J/m² behind: valence offset −3.20 eV, conduction offset +1.22 eV, dipole +2.88 eV and work of separation 1.60 J/m², with a bare ionisation energy of 1.95 eV for Ca₃SiO and Co–Si nearest across (its joined cell's furthest atom, of Co, moved 1.98 Å; less sure, for a field in a slab, charge in r²SCAN's own bands, states deep in a bare slab's gap, a rearranged joined cell and the start of a reaction or of mixing)", "in the same DFT with Ca₃SiO ending in another arrangement of the same planes, which ranks 0.03 J/m² behind: valence offset −3.20 eV, conduction offset +1.22 eV, dipole +2.87 eV and work of separation 1.61 J/m², with a bare ionisation energy of 1.96 eV for Ca₃SiO and Co–Si nearest across (its joined cell's furthest atom, of Co, moved 1.99 Å; less sure, for a field in a slab, charge in r²SCAN's own bands, states deep in a bare slab's gap, a rearranged joined cell and the start of a reaction or of mixing)", "another pair of endings ties with the first, in this ranking or in the potential's alone, so its values could have come first"], "bonding": "shortest distance across 2.22 Å (Co–Si, the film's atom first); contacts within 1.17 times their covalent radii and 0.7 Å of both atoms' shortest: Co–Si 1.6 per nm² at 2.22 Å, F–Ca 16.1 per nm² at 2.25–2.72 Å", "magnetism": ["bulk CoF₂ is antiferromagnetic, with 2.7 µB on Co, which came lowest from 7 collinear starts in VASP's r²SCAN before it was relaxed; longer and non-collinear orders weren't tried, and the real crystal's may differ", "in our DFT code's spheres, which differ from VASP's, its magnetic atoms nearest the interface have 2.1 µB on Co, against 2.6 µB on Co at the bare face; inside the slab they have 2.6 µB on Co", "CoF₂'s cells are counted as magnetic ones, and its slab's moments needn't cancel", "with spins started as in the bulk, the joined cell has −1.0 µB, and its parts 0.0"], "moments_of_the_structures_atoms_bohr_magnetons": [-0.0, -0.0, -0.0, -0.0, -0.0, -0.0, -0.0, -0.0, -0.0, -0.0, -0.0, -0.0, -0.0, -0.0, -0.0, -0.0, -0.0, -0.0, -0.0, -0.0, -0.0, -0.0, -0.0, -0.0, -0.0, -0.0, -0.0, -0.0, -0.0, -0.0, -0.0, -0.0, -0.0, -0.0, -0.0, -0.0, -0.0, -0.0, 0.0, 0.0, 0.0, 0.0, 0.0, -0.0, -0.0, -0.0, -0.01, 0.0, 0.0, 0.0, 0.0, 0.0, 0.0, -0.02, 0.0, 0.0, 0.01, 0.01, 0.01, 0.01, 0.01, 0.01, 0.0, 0.12, 0.0, 0.0, 0.06, 0.0, -0.0, -0.0, -0.1, 2.55, -2.55, 0.04, 0.04, -0.0, -0.01, 2.59, -2.59, 0.02, 0.02, -0.03, -0.03, 2.59, -2.59, 0.03, 0.03, -0.02, -0.02, 2.58, -2.59, 0.03, 0.02, -0.03, -0.02, 2.58, -2.56, 0.03, 0.03, -0.1, -0.04, 2.12, -2.53, 0.01, -0.0, -0.04, -0.1, 2.55, -2.55, 0.04, 0.04, -0.0, -0.01, 2.59, -2.59, 0.02, 0.02, -0.03, -0.03, 2.59, -2.59, 0.03, 0.03, -0.02, -0.02, 2.59, -2.59, 0.03, 0.02, -0.02, -0.02, 2.58, -2.57, 0.03, 0.02, -0.02, -0.03, 2.47, -2.56, -0.0, 0.02, -0.06, -0.1, 2.55, -2.55, 0.04, 0.04, -0.0, -0.01, 2.59, -2.59, 0.02, 0.02, -0.03, -0.03, 2.59, -2.59, 0.03, 0.03, -0.02, -0.02, 2.59, -2.59, 0.03, 0.02, -0.03, -0.02, 2.29, -2.57, 0.03, 0.02, -0.04, -0.03, 2.14, -2.56, -0.01, -0.02, -0.07], "structure": {"cell_A": [[6.632, 0.0, 0.0], [0.0, 9.374, 0.0], [0.0, 0.0, 56.0]], "symbols": "Ca Ca Ca Si O O Si Ca Ca Ca Ca Ca Ca Si O O Si Ca Ca Ca Ca Ca Ca Si O O Si Ca Ca Ca Ca Ca Ca Si O O Si Ca Ca Ca Ca Ca Ca Si O O Si Ca Ca Ca Ca Ca Ca Si O O Si Ca Ca Ca Ca Ca Ca Si O O Si Ca Ca Ca F Co Co F F F F Co Co F F F F Co Co F F F F Co Co F F F F Co Co F F F F Co Co F F F F Co Co F F F F Co Co F F F F Co Co F F F F Co Co F F F F Co Co F F F F Co Co F F F F Co Co F F F F Co Co F F F F Co Co F F F F Co Co F F F F Co Co F F F F Co Co F F F", "substrate_atoms": 70, "positions_from_the_learned_potential_A": [[5.65, 0.02, 6.59], [1.01, 4.68, 6.6], [3.31, 7.03, 7.67], [0.01, 2.34, 7.99], [3.01, 4.7, 7.77], [3.63, 9.36, 7.76], [0.01, 7.04, 8.03], [3.31, 2.34, 7.82], [4.91, 9.26, 9.63], [5.03, 4.75, 9.29], [1.64, 9.31, 9.34], [1.76, 4.79, 9.67], [0.01, 2.34, 11.0], [3.33, 7.04, 11.14], [6.61, 4.68, 11.17], [0.01, 0.01, 11.17], [3.3, 2.34, 11.14], [0.01, 7.03, 11.31], [4.93, 0.16, 12.75], [4.93, 4.53, 12.75], [1.61, 0.16, 12.84], [1.61, 4.53, 12.84], [3.31, 7.03, 14.24], [6.62, 2.34, 14.46], [3.32, 4.69, 14.46], [3.32, 0.0, 14.46], [0.02, 7.03, 14.46], [3.32, 2.34, 14.68], [5.02, 9.22, 16.08], [5.02, 4.84, 16.08], [1.7, 9.22, 16.17], [1.7, 4.84, 16.17], [0.0, 2.34, 17.57], [3.33, 7.03, 17.78], [0.0, 4.69, 17.79], [0.0, 0.0, 17.79], [3.3, 2.34, 17.79], [6.63, 7.03, 18.0], [4.93, 0.16, 19.41], [4.93, 4.53, 19.41], [1.61, 0.16, 19.49], [1.61, 4.53, 19.49], [3.31, 7.03, 20.89], [6.62, 2.34, 21.11], [3.32, 4.69, 21.11], [3.32, 0.0, 21.11], [0.02, 7.03, 21.11], [3.32, 2.34, 21.33], [5.02, 9.22, 22.73], [5.02, 4.84, 22.73], [1.7, 9.22, 22.82], [1.7, 4.84, 22.82], [6.57, 2.34, 24.24], [3.33, 7.04, 24.34], [0.02, 4.7, 24.4], [0.02, 9.36, 24.39], [3.36, 2.37, 24.31], [0.0, 7.04, 24.66], [5.07, 0.11, 26.35], [5.01, 4.49, 26.13], [1.82, 0.28, 25.92], [1.66, 4.44, 26.19], [3.32, 6.91, 27.66], [0.1, 2.27, 27.63], [3.36, 4.67, 27.52], [3.21, 9.32, 27.57], [6.63, 6.97, 27.63], [3.43, 2.52, 28.28], [6.31, 4.25, 29.85], [1.57, 9.28, 29.05], [6.32, 7.19, 49.41], [2.99, 7.2, 48.04], [6.31, 8.76, 48.27], [1.77, 8.76, 48.24], [4.22, 8.76, 48.25], [6.31, 7.19, 46.83], [3.0, 7.19, 46.07], [6.31, 7.19, 44.84], [3.0, 8.76, 44.75], [5.0, 8.76, 44.79], [0.99, 8.76, 44.79], [2.99, 7.2, 43.49], [6.31, 7.2, 42.79], [2.99, 7.2, 41.49], [6.31, 8.76, 41.49], [1.69, 8.75, 41.49], [4.3, 8.76, 41.48], [6.31, 7.2, 40.19], [3.0, 7.2, 39.49], [6.31, 7.2, 38.19], [2.99, 8.76, 38.19], [5.0, 8.75, 38.19], [0.98, 8.76, 38.18], [2.99, 7.2, 36.88], [6.31, 7.2, 36.18], [2.97, 7.2, 34.87], [6.32, 8.7, 34.85], [1.73, 8.77, 34.74], [4.3, 8.73, 34.8], [6.37, 7.15, 33.62], [3.12, 7.12, 32.7], [5.75, 7.52, 29.68], [3.3, 8.77, 31.65], [5.25, 8.87, 31.11], [1.29, 9.03, 31.31], [3.12, 7.44, 29.99], [6.32, 0.94, 49.41], [2.99, 0.95, 48.04], [6.31, 2.51, 48.27], [1.77, 2.51, 48.24], [4.22, 2.51, 48.25], [6.31, 0.94, 46.83], [3.0, 0.94, 46.07], [6.31, 0.95, 44.84], [3.0, 2.51, 44.75], [5.0, 2.51, 44.79], [0.99, 2.51, 44.79], [2.99, 0.95, 43.49], [6.31, 0.95, 42.79], [2.99, 0.95, 41.49], [6.31, 2.51, 41.49], [1.69, 2.5, 41.49], [4.3, 2.51, 41.48], [6.31, 0.95, 40.19], [3.0, 0.95, 39.49], [6.31, 0.95, 38.19], [2.99, 2.51, 38.19], [5.0, 2.5, 38.19], [0.98, 2.51, 38.18], [2.99, 0.95, 36.88], [6.31, 0.95, 36.18], [3.03, 0.92, 34.93], [6.35, 2.49, 35.01], [1.73, 2.63, 34.58], [4.33, 2.46, 34.85], [6.35, 0.97, 33.59], [3.32, 0.96, 32.86], [6.58, 1.01, 31.67], [3.45, 2.51, 31.62], [5.42, 2.51, 31.29], [1.35, 2.6, 31.65], [3.19, 1.13, 30.18], [6.32, 4.07, 49.41], [2.99, 4.07, 48.04], [6.31, 5.63, 48.27], [1.77, 5.63, 48.24], [4.22, 5.63, 48.25], [6.31, 4.07, 46.83], [3.0, 4.07, 46.07], [6.31, 4.07, 44.84], [3.0, 5.63, 44.75], [5.0, 5.63, 44.79], [0.99, 5.63, 44.79], [2.99, 4.07, 43.49], [6.31, 4.07, 42.79], [2.99, 4.07, 41.49], [6.31, 5.63, 41.49], [1.69, 5.63, 41.49], [4.3, 5.64, 41.48], [6.31, 4.07, 40.19], [3.0, 4.07, 39.49], [6.31, 4.07, 38.19], [2.99, 5.63, 38.19], [5.0, 5.63, 38.19], [0.98, 5.64, 38.18], [2.99, 4.07, 36.88], [6.31, 4.07, 36.18], [3.21, 4.06, 34.99], [6.26, 5.69, 34.94], [1.69, 5.46, 34.54], [4.26, 5.69, 34.89], [6.15, 4.05, 33.6], [3.25, 4.17, 32.8], [1.24, 4.23, 32.85], [3.3, 5.72, 31.2], [5.21, 5.95, 30.94], [1.34, 5.28, 31.18], [3.61, 3.94, 30.2]], "relaxed_positions_A": [[5.65, 0.02, 6.59], [1.01, 4.68, 6.6], [3.31, 7.03, 7.67], [0.01, 2.34, 7.99], [3.01, 4.7, 7.77], [3.63, 9.36, 7.76], [0.01, 7.04, 8.03], [3.31, 2.34, 7.82], [4.91, 9.26, 9.63], [5.03, 4.75, 9.29], [1.64, 9.31, 9.34], [1.76, 4.79, 9.67], [0.01, 2.34, 11.0], [3.33, 7.04, 11.14], [6.61, 4.68, 11.17], [0.01, 0.01, 11.17], [3.3, 2.34, 11.14], [0.01, 7.03, 11.31], [4.93, 0.16, 12.75], [4.93, 4.53, 12.75], [1.61, 0.16, 12.84], [1.61, 4.53, 12.84], [3.31, 7.03, 14.24], [6.62, 2.34, 14.46], [3.32, 4.69, 14.46], [3.32, 0.0, 14.46], [0.02, 7.03, 14.46], [3.32, 2.34, 14.68], [5.02, 9.22, 16.08], [5.02, 4.84, 16.08], [1.7, 9.22, 16.17], [1.7, 4.84, 16.17], [0.0, 2.34, 17.57], [3.33, 7.03, 17.78], [0.0, 4.69, 17.79], [0.0, 0.0, 17.79], [3.3, 2.34, 17.79], [6.63, 7.03, 18.0], [4.93, 0.16, 19.41], [4.93, 4.53, 19.41], [1.61, 0.16, 19.49], [1.61, 4.53, 19.49], [3.31, 7.03, 20.89], [6.62, 2.34, 21.11], [3.32, 4.69, 21.11], [3.32, 0.0, 21.11], [0.02, 7.03, 21.11], [3.32, 2.34, 21.33], [5.02, 9.22, 22.73], [5.02, 4.84, 22.73], [1.7, 9.22, 22.82], [1.7, 4.84, 22.82], [6.59, 2.32, 24.29], [3.35, 7.03, 24.34], [0.03, 4.69, 24.4], [0.03, 9.36, 24.42], [3.36, 2.35, 24.31], [0.01, 7.04, 24.6], [5.09, 0.07, 26.41], [5.02, 4.54, 26.12], [1.85, 0.2, 25.96], [1.68, 4.52, 26.18], [3.37, 6.88, 27.83], [0.14, 2.3, 27.67], [3.38, 4.67, 27.49], [3.22, 9.29, 27.61], [6.66, 6.94, 27.65], [3.48, 2.6, 28.34], [6.48, 4.35, 30.09], [1.62, 9.26, 29.15], [6.19, 7.33, 49.39], [2.87, 7.33, 48.01], [6.19, 8.89, 48.25], [1.64, 8.9, 48.21], [4.1, 8.9, 48.23], [6.18, 7.33, 46.81], [2.87, 7.33, 46.05], [6.19, 7.33, 44.81], [2.87, 8.9, 44.73], [4.87, 8.9, 44.76], [0.87, 8.89, 44.77], [2.87, 7.33, 43.46], [6.19, 7.33, 42.76], [2.87, 7.33, 41.46], [6.18, 8.9, 41.46], [1.56, 8.89, 41.46], [4.18, 8.9, 41.46], [6.18, 7.33, 40.16], [2.87, 7.33, 39.46], [6.18, 7.33, 38.16], [2.87, 8.9, 38.16], [4.88, 8.89, 38.16], [0.86, 8.9, 38.16], [2.87, 7.33, 36.86], [6.19, 7.33, 36.16], [2.9, 7.35, 34.81], [6.22, 8.87, 34.81], [1.62, 8.91, 34.76], [4.21, 8.89, 34.9], [6.21, 7.35, 33.58], [3.22, 7.31, 32.75], [5.77, 7.51, 29.6], [3.4, 8.93, 31.62], [5.32, 8.97, 31.02], [1.39, 9.15, 31.39], [3.14, 7.49, 30.06], [6.19, 1.08, 49.39], [2.87, 1.09, 48.01], [6.19, 2.64, 48.25], [1.64, 2.65, 48.21], [4.1, 2.65, 48.23], [6.18, 1.08, 46.81], [2.87, 1.08, 46.05], [6.19, 1.08, 44.81], [2.87, 2.65, 44.73], [4.87, 2.65, 44.76], [0.87, 2.65, 44.77], [2.87, 1.08, 43.46], [6.19, 1.08, 42.76], [2.87, 1.08, 41.46], [6.18, 2.65, 41.46], [1.56, 2.64, 41.46], [4.18, 2.65, 41.46], [6.18, 1.08, 40.16], [2.87, 1.08, 39.46], [6.18, 1.08, 38.16], [2.87, 2.65, 38.16], [4.88, 2.64, 38.16], [0.86, 2.65, 38.16], [2.87, 1.08, 36.86], [6.19, 1.08, 36.16], [2.92, 1.08, 34.87], [6.19, 2.63, 34.9], [1.57, 2.64, 34.7], [4.21, 2.61, 34.92], [6.26, 1.09, 33.53], [3.37, 1.1, 32.89], [6.61, 1.13, 31.56], [3.46, 2.66, 31.61], [5.43, 2.66, 31.29], [1.38, 2.7, 31.63], [3.25, 1.21, 30.2], [6.19, 4.21, 49.39], [2.87, 4.21, 48.01], [6.19, 5.77, 48.25], [1.64, 5.77, 48.21], [4.1, 5.77, 48.23], [6.18, 4.21, 46.81], [2.87, 4.21, 46.05], [6.19, 4.21, 44.81], [2.87, 5.77, 44.73], [4.87, 5.77, 44.76], [0.87, 5.77, 44.77], [2.87, 4.21, 43.46], [6.19, 4.21, 42.76], [2.87, 4.21, 41.46], [6.18, 5.77, 41.46], [1.56, 5.77, 41.46], [4.18, 5.78, 41.46], [6.18, 4.21, 40.16], [2.87, 4.21, 39.46], [6.18, 4.21, 38.16], [2.87, 5.77, 38.16], [4.88, 5.77, 38.16], [0.86, 5.78, 38.16], [2.87, 4.21, 36.86], [6.19, 4.21, 36.16], [3.01, 4.23, 34.87], [6.16, 5.82, 34.83], [1.57, 5.79, 34.67], [4.19, 5.84, 34.94], [6.17, 4.19, 33.58], [3.52, 4.32, 32.76], [1.45, 4.22, 33.08], [3.36, 5.82, 31.35], [5.27, 6.06, 30.92], [1.42, 5.4, 31.35], [3.62, 4.07, 30.17]], "largest_force_eV_per_A": 0.095}, "notes_on_the_results": {"warnings": ["The slab of Ca₃SiO carries a field, by which its levels are put 0.16 eV higher at the interface than in its middle. The values are less sure for that.", "Ca₃SiO's bare levels, and so the dipole, are those of its partly filled plane, and may be far from a real surface's. So may the line-up, where the crystals hardly bond.", "Alone, the slab of CoF₂ has states deep in its gap, as a face that isn't fully reconstructed does. Its bare levels, the dipole and the work may therefore be far from a real surface's, and so may the line-up where the crystals hardly bond.", "In r²SCAN's narrower gaps the two crystals' bands overlap, so charge that passes between them may make the offsets too small.", "CoF₂'s d shells can be filled in several ways of nearly equal energy, and no lower one was sought, in the bulk or in a slab. Its gap and the work are less sure for that.", "The joined cell has rearranged, moving an atom of Ca in Ca₃SiO by 1.7 Å and an atom of Co in CoF₂ by 2.4 Å, and another search could end elsewhere.", "The crystals have begun to react or mix, and the values include that. These atoms have lost at least half of their shortest bonds to their own crystal, and are bonded to the other: 1 Ca of Ca₃SiO (from O to F) and 1 Co of CoF₂ (from F to Si).", "Alone, the slab of Ca₃SiO has rearranged, moving an atom of Ca by 2.8 Å. Its bare levels are that slab's, and the work is measured against it."]}, "run_times": ["structure search with the learned potential PET-MAD and D3 (178 atoms): 459 s on 16 vCPUs (AMD EPYC).", "r²SCAN+rVV10 potentials and edges of a bulk crystal in our DFT code, 2 runs (6 to 20 atoms): 6 s each on 16 vCPUs (AMD EPYC).", "HSE06 band edges of a bulk crystal in our DFT code (20 atoms): 9 s on 60 vCPUs (AMD EPYC).", "HSE06 band edges of a bulk crystal in our DFT code (6 atoms): 8 s on 16 vCPUs (AMD EPYC).", "r²SCAN+rVV10 relaxation of a slab in our DFT code, 6 runs (178 atoms): 651 to 4,482 s each on 60 vCPUs (AMD EPYC, Intel Xeon).", "r²SCAN+rVV10 single point of a slab in our DFT code, 3 runs (178 atoms): 603 to 629 s each on 60 vCPUs (AMD EPYC, Intel Xeon).", "r²SCAN+rVV10 relaxation of a slab in our DFT code, 3 runs (70 atoms): 289 to 478 s each on 16 vCPUs (AMD EPYC, Intel Xeon).", "r²SCAN+rVV10 single point of a slab in our DFT code, 3 runs (70 atoms): 87 to 127 s each on 16 vCPUs (AMD EPYC, Intel Xeon).", "r²SCAN+rVV10 relaxation of a slab in our DFT code (108 atoms): 1,059 s on 16 vCPUs (AMD EPYC).", "r²SCAN+rVV10 single point of a slab in our DFT code (108 atoms): 267 s on 16 vCPUs (AMD EPYC)."]}